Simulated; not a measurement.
{"capacitor": "A film of polar (Pca2₁) HfO₂ (001), 8 cation planes thick, at the polar bulk's lattice, between Ru(0001) electrodes, polarised upwards, with one O moved from the film's outermost layer into the electrode at the top face", "model": "It's a periodic stack at 0 K, which starts as one domain with abrupt, coherent interfaces, though the search may move their outermost anions. One slab of the electrode joins the film's top to the next image's bottom, which shorts the capacitor. The cell's area is 78.5 Å², each plane has 6 of the film's cations, and the electrodes are strained onto it. Unless a change is named, the film starts stoichiometric, with each face ending in half of a plane of O, one for each outermost cation. Polarisation is counted from the cubic fluorite's, with every O kept between its two planes of cations.", "method": "Plane-wave PAW DFT in VASP 6.6.1 at 520 eV, with 3 irreducible k-points, Gaussian smearing of 0.15 eV and no spin. For each face the learned potential PET-MAD proposed structures, from a basin-hopping search of the registry and the outermost atoms' places, at one orientation of the electrode. Where it found several low ones, they were ranked by three DFT steps each, in a film of 6 cation planes whose middle was held as in the bulk. The whole stack's atoms and its third cell vector were then relaxed in r²SCAN+rVV10, with PET-MAD proposing the steps. Every other method is a single point on that structure. In that relaxed stack PET-MAD tried 18 anions to take and 24 places for the atom. After three DFT steps its best starts had 0.00 eV, 0.00 eV and 0.06 eV over the one that was relaxed in r²SCAN+rVV10, as a neutral cell. The defect repeats every 79 Å² (1.3×10¹⁴ cm⁻²), with its nearest image 7.2 Å away. A defect can trade electrons with the electrodes, and a charged one is then a sheet of charge, which can cost more than a dilute one would. No atom enters or leaves the cell. Where atoms took each other's sites, the defect is given where it ended. The emptied site is carried with the cation planes beside it. The bands' shifts are those of the electrostatic potential at the cations. A barrier is the distance from the Fermi level to the film's band edge, extrapolated to its outermost cations along the straight line of the electrostatic potential at its middle's atoms, whose slope is the field. In a polar (001) fluorite that line is fitted with a tail from each face, which falls to 31% a plane, so its field is the one that the middle would have without the faces' distortions. r²SCAN+rVV10's edges are those of a crystal that repeats the film's middle, on a Γ-centred mesh and without spin–orbit coupling. A layer's offset is null where it lacks a fifth or more of the bulk's anions. The outermost layer has the O on both sides of the outermost cations.", "known_errors": "Against measurements of which electrode takes more oxygen from Hf₀.₅Zr₀.₅O₂, three of four pairs are in the right order, which just misses our mark. TiN rightly comes before RuO₂, Mo and Pt, but W wrongly comes after Pt, by 0.3 eV (9%). Faces of nearly the same energy can have very different barriers, and the search can miss a lower one. Between HfO₂, Hf₀.₅Zr₀.₅O₂ and ZrO₂ on one electrode, beyond the usual shift between those films, 30% of the barriers differed by over 0.25 eV (14% of their mean), and the worst by 2.5 eV, which can reverse the change on switching. So such a difference may come from the face that was found, and not from the film or electrode.", "numerical_checks": "The relaxation took 5 DFT points, and left a largest force of 0.023 eV/Å. A single point with spin ended with no moment over 0.05 µB.", "doubts": ["The electrode is strained by up to 6.4%."], "the_film's_bulk": {"lattice": "stress-free", "atoms_in_its_cell": 12, "that_cell's_r²SCAN+rVV10_edges_A": [5.221, 5.012, 5.035], "angles_deg": [90.0, 90.0, 90.0], "gaps_eV": {"r²SCAN+rVV10": 4.95, "PBEsol": 4.36, "LDA": 4.28, "RPBE": 4.54, "TASK": 5.82, "HSE06": 6.12}, "the_polar_phase's_r²SCAN+rVV10_polarisation_across_the_film_uC_per_cm2": 54.8, "its_PBEsol_optical_permittivity": 5.0}, "the_electrodes": {"crystal": "hcp Ru", "face": "Ru(0001)", "r²SCAN+rVV10_bulk_a_b_c_A": [2.699, 2.699, 4.255], "principal_strains_to_fit_the_film_percent": [2.2, -6.4], "atomic_planes": 6, "atoms_in_its_first_plane": {"Ru": 13}}, "energy_to_make_it_eV": {"r²SCAN+rVV10": 4.38, "PBEsol": 4.17, "LDA": 4.1, "RPBE": 4.17, "the_methods_agree_in_sign": "yes", "PBEsol_on_a_finer_k-mesh": 4.17}, "without_the_defect": {"outcome": "It stays polar, with 107% of the bulk's polarisation across its middle.", "r²SCAN+rVV10_barriers_at_the_bottom_and_top_eV": {"for_electrons": [2.38, 2.88], "for_holes": [2.61, 2.11]}, "r²SCAN+rVV10_upward_field_MV_per_cm": 2.8}, "r²SCAN+rVV10_surroundings": {"the_emptied_site": {"height_above_the_bottom_cation_plane_A": 17.91, "its_nearest_atoms_before_A": "Hf 2.01; Hf 2.03; Ru 2.20; O 2.65; O 2.71; O 2.77; O 2.79; O 2.85", "and_after_A": "Hf 2.05; Hf 2.06; O 2.07; Ru 2.16; Ru 2.47; O 2.59; O 2.77; O 2.92"}, "the_moved_or_added_atom": {"height_above_the_bottom_cation_plane_A": 20.69, "its_nearest_atoms_A": "Ru 1.90; Ru 2.01; Ru 2.04; Ru 2.07; Ru 2.10; Ru 2.76; Ru 2.78; Ru 2.81", "Bader_charge_e": -0.94, "depth_past_the_electrode's_first_plane_of_metal_A": 0.68}, "electrons_that_the_electrode's_own_atoms_gain_at_the_bottom_and_top_by_Bader": [0.05, -0.24], "cation_planes_from_the_bottom": {"height_A": [0.0, 2.5, 5.03, 7.54, 10.06, 12.56, 15.07, 17.46], "cations'_offset_above_their_layer's_anions_A": [null, 0.28, 0.29, 0.29, 0.3, 0.3, 0.32, null], "that_offset_in_the_bulk_A": [0.29, 0.29, 0.29, 0.29, 0.29, 0.29, 0.29, 0.29], "states_at_the_Fermi_level_per_eV_and_cation": [0.071, 0.0041, 0.00026, 2.2e-05, 5.3e-05, 0.00059, 0.0069, 0.14], "cations'_mean_Bader_charge_e": [2.56, 2.66, 2.66, 2.66, 2.66, 2.66, 2.65, 2.35], "that_offset_without_the_defect_A": [null, 0.29, 0.3, 0.31, 0.31, 0.31, 0.33, null], "the_defect's_shift_of_the_bands_against_the_Fermi_level_eV": [-0.06, -0.1, -0.15, -0.2, -0.25, -0.3, -0.32, -0.2]}}, "r²SCAN+rVV10_structure": {"formula": "O96Hf48Ru78", "cell_A": [[5.221, 5.012, 0.0], [-5.221, 10.024, 0.0], [0.091, 2.204, 33.796]], "only_these_atoms_are_printed": "those within 4.5 Å of the defect", "the_emptied_site_x_y_z_A": [-0.76, 10.53, 17.91], "atoms_x_y_z_A": "Hf -0.19 9.74 15.01; Hf 2.41 2.55 15.10; O 0.59 11.61 15.27; O -1.64 10.98 16.10; O 1.28 9.00 16.38; O -4.05 8.89 16.39; O -1.42 13.57 16.39; O -1.34 8.49 16.44; Hf -0.04 12.29 17.11; O -3.25 6.77 17.45; Hf -2.39 4.95 17.46; Hf 0.20 7.51 17.53; Hf -2.63 9.78 17.57; O -3.32 11.60 17.96; Ru 0.90 11.11 19.17; Ru 2.30 6.81 20.01; Ru -1.26 12.61 20.06; Ru -1.74 9.83 20.07; Ru -3.66 11.44 20.07; Ru -4.12 8.64 20.07; Ru 0.29 8.32 20.12; Ru -2.12 7.16 20.14; Ru 2.71 9.48 20.18; O 0.12 10.28 20.69; Ru -0.41 13.81 22.12; Ru 0.79 6.85 22.16; Ru -1.63 5.72 22.18; Ru 2.41 2.64 22.18; Ru -3.23 9.94 22.19; Ru 3.17 8.01 22.22; Ru -1.24 8.38 22.26; Ru -3.63 7.28 22.29; Ru -0.81 11.15 22.33; Ru 1.20 9.58 22.35; Ru 0.28 8.28 24.39; Ru -1.74 9.85 24.40; Ru 0.69 11.03 24.40"}, "notes_on_the_results": {"doubts": ["At one face or both, the electrode's atoms moved by a median of up to 0.5 Å against the film, so the energy includes its sliding or rearranging."]}, "run_times": ["r²SCAN+rVV10 relaxation of the film's bulk crystal in VASP (12 atoms): 678 s on 32 vCPUs (AMD EPYC).", "r²SCAN+rVV10, PBEsol, LDA, RPBE, TASK band edges of the film's bulk crystal in VASP (12 atoms): 100 s on 32 vCPUs (AMD EPYC).", "HSE06 band edges of the film's bulk crystal in VASP (12 atoms): 1,671 s on 32 vCPUs (AMD EPYC).", "r²SCAN+rVV10 Berry phases and PBEsol optical permittivity of the film's bulk crystal in VASP (12 atoms): 1,045 s on 32 vCPUs (AMD EPYC).", "r²SCAN+rVV10 relaxation of an electrode's bulk crystal in VASP (2 atoms): 217 s on 16 vCPUs (AMD EPYC).", "search for an interface's structure with the learned potential PET-MAD, 2 runs (150 atoms): 565 to 668 s each on 32 vCPUs (AMD EPYC, Intel Xeon).", "first relaxation of a capacitor with the learned potential PET-MAD, 8 runs (186 to 222 atoms): 17 to 30 s each on 8 vCPUs (AMD EPYC, Intel Xeon).", "r²SCAN+rVV10 relaxation of a capacitor in VASP, with steps from PET-MAD, 12 runs (186 to 222 atoms): 3,399 to 11,796 s each on 32 vCPUs (AMD EPYC, Intel Xeon).", "search for a defect's site with the learned potential PET-MAD (222 atoms): 487 s on 32 vCPUs (AMD EPYC).", "r²SCAN+rVV10 single point of a capacitor in VASP, with Bader charges by critic2, 2 runs (222 atoms): 2,689 to 3,919 s each on 32 vCPUs (AMD EPYC, Intel Xeon).", "PBEsol, LDA, RPBE single points of a capacitor in VASP, 2 runs (222 atoms): 4,199 to 4,394 s each on 32 vCPUs (AMD EPYC).", "PBEsol single point of a capacitor in VASP, 2 runs (222 atoms): 2,204 to 2,933 s each on 32 vCPUs (AMD EPYC).", "r²SCAN+rVV10 single point of a capacitor with spin in VASP, 2 runs (222 atoms): 7,899 to 8,725 s each on 32 vCPUs (AMD EPYC).", "TASK single point of a capacitor in VASP (222 atoms): 3,261 s on 32 vCPUs (Intel Xeon).", "r²SCAN+rVV10 band edges and Berry phase of a crystal that repeats the film's middle in VASP (12 atoms): 108 s on 32 vCPUs (AMD EPYC)."]}